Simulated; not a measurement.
{"series": "Reactions with SiH(CH3)3 in the gas: exchange of ligands, by its Si–H, at a precursor's acac", "what_changes": "the precursor, which may be a fragment of one or the product of its earlier exchanges, and may never have been made", "about": "These values are gathered from the members' own records, and the series may have further members that aren't given here. A pair of members is compared in the methods that have both. The methods disagree on it if two put it in opposite orders, each by more than any stated margin, and it's otherwise too close to tell if one is within that margin. Signs are counted likewise. A percentage is null where the mean size is within the margin. Agreement between methods doesn't show that they're right.", "quantities": [{"quantity": "the reaction's enthalpy at 298 K, in kJ/mol", "methods_and_checks": ["Single points in def2-TZVPD in PySCF, on ωB97X-D3(BJ) structures (or in a few cases ωB97X-V's) that the learned potential OrbMol-v2 proposed, with harmonic thermal terms. Each is one reaction of free molecules in the gas, which was listed by rule, and the pair may react faster in another way. Against measurements on small molecules, ωB97M-V missed three of our five marks. Its reaction enthalpies are off by 7 kJ/mol on average (8%) in 27 cases with no transition metal, which passed, and by 20 (24%) in 14 with one, which missed. Its 16 rates of abstraction are off threefold on average, which passed. Its 12 other rates are off twentyfold, and their changes between like cases by 106%, which missed. The worst are its only two of transition metals: Ti(NMe2)4 with NH3 is ten million times too slow, for no known reason, and Fe(CO)4 with H2, which changes spin, 20,000 times too fast. Its 20 activation energies are off by 7 kJ/mol (42%), which missed. In that order CCSD(T), which lacks that Ti case, is off by 6%, 16%, elevenfold, eightfold and 21%. Four more cases have no calculated rate. Nearly all the rates are of silanes and germanes, and none is of Mo, W, Ru, Rh or Ir, nor of an exchange between centres, a silylation, an addition to an oxo or a transfer of O."], "members": [{"member": "Co(acac)2 + SiH(CH3)3 → CoH(acac) + Si(CH3)3(OC(CH3)(CHC(CH3)(O))) (acac is acetylacetonate, C5H7O2) (Co(acac)2 as a quartet) (CoH(acac) as a quartet)", "ωB97M-V": 133.9, "PW6B95-D3(BJ)": 139.1, "PBE0-D3(BJ)": 139.7, "r²SCAN-D4": 143.7}, {"member": "Cu(acac)2 + SiH(CH3)3 → CuH(acac) + Si(CH3)3(OC(CH3)(CHC(CH3)(O))) (acac is acetylacetonate, C5H7O2)", "ωB97M-V": 91.6, "PW6B95-D3(BJ)": 99.2, "PBE0-D3(BJ)": 99.6, "r²SCAN-D4": 106.8}, {"member": "Ir(acac)(CO)2 + SiH(CH3)3 → IrH(CO)2 + Si(CH3)3(OC(CH3)(CHC(CH3)(O))) (acac is acetylacetonate, C5H7O2)", "ωB97M-V": 130.0, "PW6B95-D3(BJ)": 130.1, "PBE0-D3(BJ)": 135.6, "r²SCAN-D4": 145.3}, {"member": "Ir(acac)(cod) + SiH(CH3)3 → IrH(cod) + Si(CH3)3(OC(CH3)(CHC(CH3)(O))) (acac is acetylacetonate, C5H7O2) (cod is 1,5-cyclooctadiene, C8H12)", "note": "Its own record has doubts.", "ωB97M-V": 141.4, "PW6B95-D3(BJ)": 139.2, "PBE0-D3(BJ)": 142.2, "r²SCAN-D4": 150.3}, {"member": "MoO2(acac)2 + SiH(CH3)3 → MoH(O)2(acac) + Si(CH3)3(OC(CH3)(CHC(CH3)(O))) (acac is acetylacetonate, C5H7O2)", "note": "Its own record has doubts.", "ωB97M-V": 57.2, "PW6B95-D3(BJ)": 63.8, "PBE0-D3(BJ)": 62.6, "r²SCAN-D4": 81.4}, {"member": "Ni(acac)2 + SiH(CH3)3 → NiH(acac) + Si(CH3)3(OC(CH3)(CHC(CH3)(O))) (acac is acetylacetonate, C5H7O2) (Ni(acac)2 as a triplet) (NiH(acac) as a triplet)", "note": "Its own record has doubts.", "ωB97M-V": 114.5, "PW6B95-D3(BJ)": 119.6, "PBE0-D3(BJ)": 121.0, "r²SCAN-D4": 126.3}, {"member": "Pt(acac)2 + SiH(CH3)3 → PtH(acac) + Si(CH3)3(OC(CH3)(CHC(CH3)(O))) (acac is acetylacetonate, C5H7O2)", "note": "Its own record has doubts.", "ωB97M-V": 101.5, "PW6B95-D3(BJ)": 109.7, "PBE0-D3(BJ)": 114.4, "r²SCAN-D4": 133.2}, {"member": "Rh(acac)(cod) + SiH(CH3)3 → RhH(cod) + Si(CH3)3(OC(CH3)(CHC(CH3)(O))) (acac is acetylacetonate, C5H7O2) (cod is 1,5-cyclooctadiene, C8H12)", "ωB97M-V": 125.3, "PW6B95-D3(BJ)": 125.5, "PBE0-D3(BJ)": 127.2, "r²SCAN-D4": 140.3}, {"member": "Ru(acac)2(CO)2 + SiH(CH3)3 → RuH(acac)(CO)2 + Si(CH3)3(OC(CH3)(CHC(CH3)(O))) (acac is acetylacetonate, C5H7O2)", "note": "Its own record has doubts.", "ωB97M-V": 12.4, "PW6B95-D3(BJ)": 5.3, "PBE0-D3(BJ)": 2.8, "r²SCAN-D4": 20.4}], "agreement": {"margin": 4.0, "all methods": {"on_each_member's_sign": {"agree": 8, "disagree": 0, "too_close_to_tell": 1}, "on_each_pair's_order": {"agree": 32, "disagree": 1, "too_close_to_tell": 3}}, "PW6B95-D3(BJ) against ωB97M-V": {"on_each_member's_sign": {"agree": 9, "disagree": 0}, "on_each_pair's_order": {"agree": 34, "disagree": 0, "too_close_to_tell": 2}, "mean_difference": 2.63, "mean_absolute_difference_as_percent_of_the_mean_size": 4.7, "mean_absolute_difference_in_changes_between_members_as_percent_of_their_mean_size": 12.8}, "PBE0-D3(BJ) against ωB97M-V": {"on_each_member's_sign": {"agree": 8, "disagree": 0, "too_close_to_tell": 1}, "on_each_pair's_order": {"agree": 34, "disagree": 0, "too_close_to_tell": 2}, "mean_difference": 4.14, "mean_absolute_difference_as_percent_of_the_mean_size": 6.2, "mean_absolute_difference_in_changes_between_members_as_percent_of_their_mean_size": 14.3}, "r²SCAN-D4 against ωB97M-V": {"on_each_member's_sign": {"agree": 9, "disagree": 0}, "on_each_pair's_order": {"agree": 33, "disagree": 1, "too_close_to_tell": 2}, "mean_difference": 15.5, "mean_absolute_difference_as_percent_of_the_mean_size": 15.4, "mean_absolute_difference_in_changes_between_members_as_percent_of_their_mean_size": 18.3}}}, {"quantity": "the enthalpy of the fastest path's highest saddle over the free reactants at 298 K, in kJ/mol", "methods_and_checks": ["Single points in def2-TZVPD in PySCF, on ωB97X-D3(BJ) structures (or in a few cases ωB97X-V's) that the learned potential OrbMol-v2 proposed, with harmonic thermal terms. Each is one reaction of free molecules in the gas, which was listed by rule, and the pair may react faster in another way. Against measurements on small molecules, ωB97M-V missed three of our five marks. Its reaction enthalpies are off by 7 kJ/mol on average (8%) in 27 cases with no transition metal, which passed, and by 20 (24%) in 14 with one, which missed. Its 16 rates of abstraction are off threefold on average, which passed. Its 12 other rates are off twentyfold, and their changes between like cases by 106%, which missed. The worst are its only two of transition metals: Ti(NMe2)4 with NH3 is ten million times too slow, for no known reason, and Fe(CO)4 with H2, which changes spin, 20,000 times too fast. Its 20 activation energies are off by 7 kJ/mol (42%), which missed. In that order CCSD(T), which lacks that Ti case, is off by 6%, 16%, elevenfold, eightfold and 21%. Four more cases have no calculated rate. Nearly all the rates are of silanes and germanes, and none is of Mo, W, Ru, Rh or Ir, nor of an exchange between centres, a silylation, an addition to an oxo or a transfer of O."], "members": [{"member": "Co(acac)2 + SiH(CH3)3 → CoH(acac) + Si(CH3)3(OC(CH3)(CHC(CH3)(O))) (acac is acetylacetonate, C5H7O2) (Co(acac)2 as a quartet) (CoH(acac) as a quartet)", "ωB97M-V": 84.6, "PW6B95-D3(BJ)": 85.8, "PBE0-D3(BJ)": 90.0, "r²SCAN-D4": 83.8}, {"member": "Cu(acac)2 + SiH(CH3)3 → CuH(acac) + Si(CH3)3(OC(CH3)(CHC(CH3)(O))) (acac is acetylacetonate, C5H7O2)", "ωB97M-V": 86.5, "PW6B95-D3(BJ)": 86.2, "PBE0-D3(BJ)": 90.3, "r²SCAN-D4": 90.7}, {"member": "Ir(acac)(CO)2 + SiH(CH3)3 → IrH(CO)2 + Si(CH3)3(OC(CH3)(CHC(CH3)(O))) (acac is acetylacetonate, C5H7O2)", "ωB97M-V": 93.6, "PW6B95-D3(BJ)": 101.7, "PBE0-D3(BJ)": 100.9, "r²SCAN-D4": 97.9}, {"member": "Ir(acac)(cod) + SiH(CH3)3 → IrH(cod) + Si(CH3)3(OC(CH3)(CHC(CH3)(O))) (acac is acetylacetonate, C5H7O2) (cod is 1,5-cyclooctadiene, C8H12)", "note": "Its own record has doubts.", "ωB97M-V": 87.4, "PW6B95-D3(BJ)": 95.7, "PBE0-D3(BJ)": 96.8, "r²SCAN-D4": 97.2}, {"member": "MoO2(acac)2 + SiH(CH3)3 → MoH(O)2(acac) + Si(CH3)3(OC(CH3)(CHC(CH3)(O))) (acac is acetylacetonate, C5H7O2)", "note": "Its own record has doubts.", "ωB97M-V": 128.7, "PW6B95-D3(BJ)": 124.9, "PBE0-D3(BJ)": 127.0, "r²SCAN-D4": 130.7}, {"member": "Ni(acac)2 + SiH(CH3)3 → NiH(acac) + Si(CH3)3(OC(CH3)(CHC(CH3)(O))) (acac is acetylacetonate, C5H7O2) (Ni(acac)2 as a triplet) (NiH(acac) as a triplet)", "note": "Its own record has doubts.", "ωB97M-V": 65.4, "PW6B95-D3(BJ)": 70.9, "PBE0-D3(BJ)": 74.5, "r²SCAN-D4": 69.6}, {"member": "Pt(acac)2 + SiH(CH3)3 → PtH(acac) + Si(CH3)3(OC(CH3)(CHC(CH3)(O))) (acac is acetylacetonate, C5H7O2)", "note": "Its own record has doubts.", "ωB97M-V": 99.4, "PBE0-D3(BJ)": 99.2, "r²SCAN-D4": 99.2}, {"member": "Rh(acac)(cod) + SiH(CH3)3 → RhH(cod) + Si(CH3)3(OC(CH3)(CHC(CH3)(O))) (acac is acetylacetonate, C5H7O2) (cod is 1,5-cyclooctadiene, C8H12)", "ωB97M-V": 89.5, "PW6B95-D3(BJ)": 87.1, "PBE0-D3(BJ)": 90.0, "r²SCAN-D4": 89.7}, {"member": "Ru(acac)2(CO)2 + SiH(CH3)3 → RuH(acac)(CO)2 + Si(CH3)3(OC(CH3)(CHC(CH3)(O))) (acac is acetylacetonate, C5H7O2)", "note": "Its own record has doubts.", "ωB97M-V": 71.1, "PW6B95-D3(BJ)": 69.2, "PBE0-D3(BJ)": 69.5, "r²SCAN-D4": 71.4}], "agreement": {"margin": 4.0, "all methods": {"on_each_member's_sign": {"agree": 9, "disagree": 0}, "on_each_pair's_order": {"agree": 26, "disagree": 1, "too_close_to_tell": 9}}, "PBE0-D3(BJ) against ωB97M-V": {"on_each_member's_sign": {"agree": 9, "disagree": 0}, "on_each_pair's_order": {"agree": 27, "disagree": 1, "too_close_to_tell": 8}, "mean_difference": 3.56, "mean_absolute_difference_as_percent_of_the_mean_size": 4.8, "mean_absolute_difference_in_changes_between_members_as_percent_of_their_mean_size": 26.8}, "r²SCAN-D4 against ωB97M-V": {"on_each_member's_sign": {"agree": 9, "disagree": 0}, "on_each_pair's_order": {"agree": 27, "disagree": 0, "too_close_to_tell": 9}, "mean_difference": 2.67, "mean_absolute_difference_as_percent_of_the_mean_size": 3.2, "mean_absolute_difference_in_changes_between_members_as_percent_of_their_mean_size": 18.9}, "PW6B95-D3(BJ) against ωB97M-V": {"on_each_member's_sign": {"agree": 8, "disagree": 0}, "on_each_pair's_order": {"agree": 21, "disagree": 0, "too_close_to_tell": 7}, "mean_difference": 1.84, "mean_absolute_difference_as_percent_of_the_mean_size": 4.5, "mean_absolute_difference_in_changes_between_members_as_percent_of_their_mean_size": 28.2}}}]}